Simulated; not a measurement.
{"film": "amorphous In–Ga–Zn oxide (In:Ga:Zn = 3:1:2)", "defect": "one added F", "series": "Added F atoms in amorphous In–Ga–Zn oxide (In:Ga:Zn = 3:1:2), from site to site", "method": "Plane-wave PAW DFT in our DFT code, at the one k-point (¼, ¼, ¼) and at the film's own fixed lattice. r²SCAN found the structures, with the middle of a smooth cutoff at 330 eV in the searches and then at 540 eV. HSE06, DD-PBE0 and HISS are single points at those structures, at 510 eV. DD-PBE0 has 1/ε∞ = 0.26 of exact exchange, by the film's calculated ε∞, and HISS is a double range-separated hybrid. An even number of electrons was relaxed without spin, and then tested for a lower magnetic state in r²SCAN, but not in the hybrids. \"HSE06, relaxed\" is no single point, but has each structure converged again in HSE06. At each charge DFT relaxed starting structures about the site. Where a first round of those gave a form of the wanted sort, with an even number of electrons, a learned potential proposed more. The lowest form of that sort was taken, which needn't be the lowest in the cell. Where hops were searched, it then settled, step by step, into any lower minimum that it reaches with its charge kept, either over less than 0.2 eV or, if that minimum is no hop away, by a way no higher than its lowest hop. The film wasn't annealed about it. Only the ion F⁻ was searched, between the film's atoms or in the place of an O that it pushes out. The first starts lay within about 3.5 Å of the chosen O, and were followed wherever they relaxed to. A hop moves the defect by over 1.5 Å, or changes which anions are bonded to each other. It keeps its charge all the way, and in r²SCAN has a barrier back of at least 0.15 eV. Ways on which the charge leaves for a band weren't aimed at, and don't count. A move of under 2.5 Å counts only if the ion both loses a metal and gains one. Changing places with an O was hardly searched. A hop may only cross the void that it's in, and leaving that can take several times as much, so the lowest doesn't show how mobile it is. A hop's barrier is r²SCAN's highest saddle over the start, with no zero-point energy or correction for images. Where it has several, those within 0.1 eV of that one were tested too, and some lower ones, as where its prefactor is large. Its rate adds the waiting time over any of them that lengthens the wait by a quarter or more in some method. An untested one may still be the slowest. A rate is along that one way, and counts no time in any minimum but the start. A hop's end may fall further. A single hop may be undone, so these aren't the activation energies of diffusion. Climbing-image nudged elastic bands (NEBs) ran towards the likeliest neighbouring minima. A saddle was sought at each hump, and any that converged was relaxed down both sides, until saddles, or NEBs with no hump, joined the two ends, or a few rounds had run. The lowest hops found are given, with each sort of end in turn. Rates are from harmonic transition-state theory with quantum modes and no thermal expansion, times Skodje and Truhlar's tunnelling factor for a parabolic barrier. A prefactor is one saddle's rate divided by exp(−barrier/kT), so it includes the zero-point energy, which the barrier leaves out. Every method's rate has r²SCAN's prefactor, in which any other mode within 15 cm⁻¹ of zero counts as 15. The modes are the whole cell's, at the lower cutoff. Structures and charges are r²SCAN's. A way that was still unjoined after a few rounds of NEBs was dropped, unless those put it under every joined hop, in which case more were run. In, Ga and Zn count as bonded to O, F or N within 2.65, 2.35 and 2.5 Å, and to Cl within 0.35 more. Two anions are bonded within 2.1 Å, or 2.3 with Cl. A metal's count of O leaves out an added O₂. Its bond to O is broken or made if it passes that length by 0.15 Å on both sides.", "film's_making": "The film is modelled by 7 cubic, periodic and stoichiometric cells of 168 atoms, with no surface and no hydrogen of their own. A learned potential cooled each from a melt, at 10 K/ps from 1,900 to 700 K, at no pressure. 1 more of this film's cells was dropped for beginning to crystallise. r²SCAN relaxed the cells to zero pressure, though a cube keeps a shear stress of about 1 GPa, and aged them: it put a vacancy (neutral, and +2) or a proton at each O, or a hydride beside each metal atom, relaxed, undid that and relaxed again, and kept any form that was over 0.04 eV lower with no O–O or metal–metal bond. A wider search can still find lower ones. A sputtered or ALD film isn't made so, and its structure may differ.", "known_errors": "At 14 sites of seven such defects in two compositions, r²SCAN's search was repeated with about twice the starts and paths. Two, of F and Cl in an O's place, found lower starts and hadn't ended. Of the others' 14 lowest barriers, eight stayed within 0.05 eV, and six fell, by 3 to 23%, so a lower hop is often missed. Converged again in cells four times as large, in r²SCAN at the lower cutoff, 13 barriers moved by 0.06 eV (root mean square; 4% of their mean), and one of them by about 20%. Another, which moves 26 atoms, didn't converge there. At the same structures, 94 r²SCAN barriers, none of them O₂'s, differed in VASP by 0.05 eV (root mean square; 4% of their mean), and the oxide ion's by 9%. Against the RPA at the same structures, 131 barriers of F, Cl, N₂ and the oxide ion differed by 8% in r²SCAN, 4% in HSE06, 5% in DD-PBE0 and 14% in HISS (root mean squares, over their mean of 1.3 eV). These defects' prefactors weren't tested, and nor was the harmonic approximation.", "lab_check": "We know of no measured barrier or rate that is surely this defect's, so these values are unchecked.", "cell": {"atoms": "In36 Ga12 Zn24 O96", "side_Å": 12.87, "film's_density_g/cm³": 6.19}, "site": "cell 2, site 148, an O that was chosen at random, apart from its cell's others", "charges": [{"charge": "−1", "start": {"it_is": "a fluoride ion", "its_anions": [{"atom": "F", "its_metals_(and_how_many_O_each_has)": "In at 2.07 Å (4 O), In at 2.11 Å (5 O)", "Bader_charge_e": -0.79}]}, "search": "21 relaxations at neighbouring places, 35 NEBs and 29 saddles, some of which may be the same", "hops": [{"hop": "F moves to another place", "its_move_Å": 2.44, "its_metals": {"kept": "none", "lost": "In2", "gained": "In2"}, "saddles_on_the_way": 3, "film's_change": {"furthest_move": "F by 2.44 Å", "move_over_0.5_Å": "1 F, 4 O, 1 Zn and 1 Ga", "bonds_broken": "3 In–O, 1 Ga–O and 1 Zn–O", "bonds_made": "2 In–O, 1 Ga–O and 2 Zn–O"}, "saddle": {"its_unstable_mode_moves_most": "F", "its_anions": [{"atom": "F", "its_metals_(and_how_many_O_each_has)": "In at 2.18 Å (5 O)", "Bader_charge_e": -0.81}], "atoms_within_3.5_Å_of_the_moving_F_xyz": "F 0.00 0.00 0.00; In 1.58 1.19 0.92; O 1.05 -2.10 0.74; O 0.06 2.48 -0.07; Ga -1.27 1.79 -1.17; In 1.46 0.37 -2.22; O 2.70 0.44 -0.70; O -2.65 0.54 -0.98; O -0.43 1.03 -2.70; In -0.13 -1.77 2.34; O -1.21 -2.26 -1.51; Ga 0.61 -2.76 -0.97; O 1.05 -1.57 -2.75; O -2.08 1.54 2.22; In -3.25 0.36 1.05; O 0.77 2.05 2.67", "imaginary_wavenumber_cm⁻¹": 141}, "end": {"it_is": "a fluoride ion", "its_anions": [{"atom": "F", "its_metals_(and_how_many_O_each_has)": "In at 2.17 Å (4 O), In at 2.25 Å (5 O)", "Bader_charge_e": -0.79}]}, "end_over_the_start_eV": {"r²SCAN": 1.7, "HSE06": 1.6, "DD-PBE0": 1.6, "HISS": 1.54, "HSE06, relaxed": 1.58}, "barrier_eV": {"r²SCAN": 1.94, "HSE06": 1.83, "DD-PBE0": 1.83, "HISS": 1.8, "HSE06, relaxed": 1.83}, "barrier's_range_across_methods": {"eV": 0.15, "percent_of_their_mean": 8}, "zero-point_change_eV": 0.04, "other_saddles_that_slow_it": [{"over_r²SCAN's_highest_eV": {"r²SCAN": -0.07, "HSE06": -0.03, "DD-PBE0": -0.03, "HISS": -0.02}, "imaginary_wavenumber_cm⁻¹": 54, "zero-point_change_eV": 0.04, "prefactor_THz": {"100 °C": 0.36, "250 °C": 0.45, "400 °C": 0.49}}], "rates": {"100 °C": {"prefactor_THz": 0.94, "log10_of_the_rate_per_second": {"r²SCAN": -14.4, "HSE06": -13.1, "DD-PBE0": -13.1, "HISS": -12.6, "HSE06, relaxed": -13.1}, "range_in_decades": 1.7}, "250 °C": {"prefactor_THz": 1.2, "log10_of_the_rate_per_second": {"r²SCAN": -6.8, "HSE06": -6.0, "DD-PBE0": -6.0, "HISS": -5.6, "HSE06, relaxed": -5.9}, "range_in_decades": 1.2}, "400 °C": {"prefactor_THz": 1.3, "log10_of_the_rate_per_second": {"r²SCAN": -2.7, "HSE06": -2.0, "DD-PBE0": -2.0, "HISS": -1.8, "HSE06, relaxed": -2.0}, "range_in_decades": 0.9}}, "notes": ["Its rates count the other saddle given too, while the barrier and the prefactor beside them are those of r²SCAN's highest alone. A height over it is from single points at both saddles, as the search left them, with spin tested only at a narrow gap. Relaxed HSE06 takes HSE06's."]}, {"hop": "F moves to another place", "its_move_Å": 4.64, "its_metals": {"kept": "none", "lost": "In2", "gained": "In3"}, "saddles_on_the_way": 1, "film's_change": {"furthest_move": "F by 4.64 Å", "move_over_0.5_Å": "1 F, 7 O and 1 Ga", "bonds_broken": "3 In–O and 2 Ga–O", "bonds_made": "1 In–O, 2 Ga–O and 1 Zn–O"}, "saddle": {"its_unstable_mode_moves_most": "F", "its_anions": [{"atom": "F", "its_metals_(and_how_many_O_each_has)": "Zn at 2.08 Å (5 O), In at 2.09 Å (4 O), In at 2.15 Å (5 O)", "Bader_charge_e": -0.79}], "atoms_within_3.5_Å_of_the_moving_F_xyz": "F 0.00 0.00 0.00; Zn -0.05 1.86 0.94; In 1.97 -0.06 -0.69; In -2.03 -0.57 -0.39; O -1.83 1.51 0.07; O 1.09 -1.95 -0.83; O 1.89 1.19 1.07; O -1.59 0.02 -2.36; O -1.88 -1.65 1.43; In -1.09 1.98 -2.05; O -0.62 0.99 2.83; O 0.44 2.85 -1.07; O 1.51 -1.80 2.04; O -1.72 -2.62 -1.15; In -0.15 -1.10 3.20; In 0.83 -3.34 0.62; Ga 0.03 -2.80 -2.10", "imaginary_wavenumber_cm⁻¹": 87}, "end": {"it_is": "a fluoride ion", "its_anions": [{"atom": "F", "its_metals_(and_how_many_O_each_has)": "In at 2.18 Å (5 O), In at 2.31 Å (5 O), In at 2.34 Å (5 O)", "Bader_charge_e": -0.81}]}, "end_over_the_start_eV": {"r²SCAN": 0.89, "HSE06": 0.92, "DD-PBE0": 0.92, "HISS": 0.99}, "barrier_eV": {"r²SCAN": 1.98, "HSE06": 1.9, "DD-PBE0": 1.9, "HISS": 1.88, "HSE06, relaxed": 1.9}, "barrier's_range_across_methods": {"eV": 0.09, "percent_of_their_mean": 5}, "zero-point_change_eV": 0.02, "rates": {"100 °C": {"prefactor_THz": 0.82, "log10_of_the_rate_per_second": {"r²SCAN": -14.8, "HSE06": -13.7, "DD-PBE0": -13.7, "HISS": -13.5, "HSE06, relaxed": -13.7}, "range_in_decades": 1.3}, "250 °C": {"prefactor_THz": 0.97, "log10_of_the_rate_per_second": {"r²SCAN": -7.1, "HSE06": -6.3, "DD-PBE0": -6.3, "HISS": -6.2, "HSE06, relaxed": -6.3}, "range_in_decades": 0.9}, "400 °C": {"prefactor_THz": 1.0, "log10_of_the_rate_per_second": {"r²SCAN": -2.8, "HSE06": -2.2, "DD-PBE0": -2.2, "HISS": -2.1, "HSE06, relaxed": -2.2}, "range_in_decades": 0.7}}, "notes": ["At the end, relaxing in HSE06 led to another structure, with a move of 0.8 Å, so that has no value."]}], "barriers_of_the_other_hops_that_were_found,_in_r²SCAN_at_the_lower_cutoff_eV": [2.0, 2.37]}], "note_on_the_runs": "A run of rough relaxations has up to four, with the time of all and the steps of the longest.", "run_times": ["rough r²SCAN relaxations of a search, in our DFT code, 6 runs (169 atoms): 364 to 1,298 s each on 4 vCPUs (AMD EPYC, Intel Xeon).", "rough r²SCAN bands, with their saddles and descents, in our DFT code, 35 runs (169 atoms): 624 to 5,302 s each on 4 vCPUs (AMD EPYC, AMD EPYC 9755, Intel Xeon).", "r²SCAN saddle search and single point, in our DFT code, 2 runs (169 atoms): 277 to 317 s each on 8 vCPUs (AMD EPYC 9755).", "single points in HSE06, DD-PBE0, HISS, with the search for lower states, in our DFT code, 4 runs (169 atoms): 40 to 59 s each on one H100.", "HSE06 saddle search and single point, in our DFT code, 2 runs (169 atoms): 28 to 55 s each on one H100.", "r²SCAN relaxation and single point, in our DFT code, 2 runs (169 atoms): 212 to 294 s each on 8 vCPUs (AMD EPYC 9755).", "HSE06 relaxation and single point, in our DFT code, 2 runs (169 atoms): 29 to 33 s each on one H100.", "the whole cell's rough r²SCAN force constants, by finite differences, in our DFT code, 4 runs (169 atoms): 200 to 226 s each on one H100.", "single points in r²SCAN, HSE06, DD-PBE0, HISS, with the search for lower states, in our DFT code, 2 runs (169 atoms): 42 to 57 s each on one H100."]}